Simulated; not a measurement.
{"material": "amorphous Si₄₃Y₃₀Al₂₇ oxynitride with 40% N", "family": "silicate, aluminate and oxynitride glasses", "design": {"Al": 27, "Mg": 0, "Sr": 0, "La": 0, "Y": 30, "Sc": 0, "Ta": 0, "Ti": 0, "nitrogen": 40}, "nominal_atomic_percent": {"Si": 17.7, "Y": 12.35, "Al": 11.12, "O": 35.3, "N": 23.53}, "method": "One small cell of this glass, which a learned potential quenched from the melt. r²SCAN in the DFT code relaxed the atoms without spin, in a cell whose volume the potential had set, and HSE06 was run on the result. A gap lies between a cell's highest filled and lowest empty levels at Γ, so tail and defect states count. The formation energy is from the elements' crystals and O₂ and N₂ molecules, with no correction. The quench is many orders of magnitude faster than any real melt's, and the glass has no hydrogen or pores, so a deposited film may be denser or lighter. This composition may crystallise, unmix or lose nitrogen when it is really melted.", "check_against_measurements": "None of these values has been checked against measurements.", "atoms_in_the_cell": {"Al": 9, "N": 19, "O": 28, "Si": 14, "Y": 10}, "shows_crystalline_order": false, "formation_energy_ev_per_atom": -2.44, "r2scan_gap_ev": 3.377, "hse06_gap_ev": 4.267, "relaxation": {"converged": true, "steps": 5, "energy_change_ev": -0.118, "largest_force_left_ev_per_angstrom": 0.059}, "structure_from_the_learned_potential": {"cubic_cell_side_angstrom": 10.009, "positions_angstrom": {"Al": [[6.929, 0.117, 2.467], [0.87, 7.091, 3.561], [2.16, 2.932, 0.322], [5.781, 3.124, 6.115], [8.699, 6.754, 4.99], [9.984, 9.406, 7.546], [7.672, 8.877, 9.582], [1.086, 4.686, 4.267], [0.086, 7.008, 9.55]], "N": [[3.441, 1.56, 0.335], [3.59, 9.703, 5.332], [1.342, 8.235, 6.921], [2.149, 5.113, 7.051], [6.511, 4.452, 2.197], [0.462, 6.25, 5.215], [8.061, 9.233, 1.349], [8.621, 0.234, 6.492], [4.945, 4.724, 6.496], [7.039, 2.607, 7.403], [8.944, 6.51, 0.891], [3.006, 4.542, 0.489], [4.304, 2.057, 6.597], [2.87, 4.39, 4.528], [3.678, 7.068, 5.835], [4.684, 2.497, 2.827], [9.422, 3.694, 7.208], [6.139, 9.956, 6.739], [7.564, 7.64, 5.998]], "O": [[1.157, 5.609, 2.695], [1.979, 8.388, 3.354], [8.428, 3.333, 9.806], [7.548, 0.548, 9.066], [3.993, 6.823, 1.52], [7.413, 1.828, 2.33], [0.914, 9.818, 1.391], [6.868, 7.129, 2.363], [9.848, 3.582, 3.781], [7.113, 5.092, 8.37], [6.711, 2.906, 4.596], [3.702, 9.331, 7.748], [2.974, 0.57, 2.8], [0.684, 0.56, 8.676], [7.862, 5.474, 4.204], [1.908, 7.212, 9.88], [0.744, 0.783, 4.031], [5.165, 6.136, 3.888], [4.399, 6.082, 9.028], [0.676, 2.738, 1.175], [5.225, 9.95, 1.971], [1.289, 2.626, 6.009], [1.869, 3.028, 8.574], [9.273, 8.479, 8.915], [6.912, 9.573, 4.138], [6.485, 7.749, 9.138], [9.227, 7.728, 3.398], [0.024, 6.165, 8.053]], "Si": [[6.596, 5.76, 3.289], [3.482, 5.33, 5.845], [7.306, 0.954, 7.511], [1.459, 9.918, 2.903], [6.335, 2.905, 2.984], [4.506, 0.391, 6.622], [8.4, 7.701, 1.96], [4.164, 1.23, 1.815], [1.079, 3.653, 7.287], [7.34, 9.252, 5.69], [1.029, 6.483, 6.843], [8.085, 3.748, 8.238], [2.951, 8.486, 6.387], [3.213, 6.203, 0.191]], "Y": [[9.18, 2.268, 5.318], [9.336, 1.191, 0.405], [6.463, 5.932, 0.261], [4.304, 8.257, 3.556], [5.865, 6.747, 7.197], [2.371, 9.68, 9.58], [2.886, 1.939, 4.724], [3.973, 3.813, 8.352], [3.864, 4.731, 2.593], [9.315, 4.322, 1.764]]}}, "structure_relaxed_by_dft": {"cubic_cell_side_angstrom": 10.009, "positions_angstrom": {"Al": [[6.936, 0.126, 2.48], [0.872, 7.087, 3.559], [2.172, 2.905, 0.308], [5.768, 3.121, 6.112], [8.694, 6.758, 5.001], [9.996, 9.413, 7.542], [7.684, 8.884, 9.586], [1.067, 4.678, 4.273], [0.073, 7.009, 9.539]], "N": [[3.437, 1.511, 0.334], [3.622, 9.697, 5.313], [1.364, 8.233, 6.946], [2.14, 5.11, 7.031], [6.494, 4.459, 2.212], [0.461, 6.255, 5.213], [8.069, 9.237, 1.361], [8.625, 0.248, 6.524], [4.953, 4.733, 6.471], [7.038, 2.616, 7.396], [8.923, 6.503, 0.873], [3.026, 4.52, 0.48], [4.281, 2.055, 6.593], [2.859, 4.392, 4.507], [3.684, 7.068, 5.83], [4.683, 2.492, 2.816], [9.413, 3.71, 7.225], [6.148, 9.979, 6.748], [7.545, 7.651, 5.991]], "O": [[1.119, 5.604, 2.696], [1.985, 8.374, 3.317], [8.471, 3.312, 9.804], [7.572, 0.564, 9.078], [4.045, 6.795, 1.463], [7.397, 1.835, 2.299], [0.939, 9.807, 1.365], [6.879, 7.129, 2.397], [9.833, 3.575, 3.779], [7.08, 5.079, 8.435], [6.707, 2.899, 4.592], [3.715, 9.333, 7.729], [2.963, 0.585, 2.81], [0.708, 0.578, 8.667], [7.863, 5.466, 4.233], [1.904, 7.189, 9.877], [0.731, 0.737, 4.023], [5.154, 6.14, 3.878], [4.368, 6.104, 8.976], [0.708, 2.722, 1.2], [5.225, 9.936, 1.997], [1.274, 2.636, 6.01], [1.858, 3.021, 8.565], [9.296, 8.506, 8.934], [6.95, 9.627, 4.159], [6.47, 7.786, 9.139], [9.228, 7.718, 3.405], [10.0, 6.185, 8.035]], "Si": [[6.603, 5.752, 3.311], [3.478, 5.322, 5.826], [7.316, 0.961, 7.525], [1.467, 9.916, 2.884], [6.333, 2.905, 2.978], [4.513, 0.392, 6.617], [8.407, 7.695, 1.96], [4.16, 1.214, 1.825], [1.073, 3.652, 7.29], [7.362, 9.274, 5.711], [1.031, 6.485, 6.848], [8.073, 3.753, 8.261], [2.961, 8.494, 6.383], [3.21, 6.183, 0.163]], "Y": [[9.143, 2.312, 5.365], [9.367, 1.191, 0.4], [6.389, 6.005, 0.283], [4.313, 8.235, 3.597], [5.842, 6.744, 7.195], [2.377, 9.64, 9.557], [2.861, 1.938, 4.727], [3.969, 3.81, 8.33], [3.889, 4.718, 2.579], [9.327, 4.314, 1.768]]}}, "run_times": ["a learned potential's quench at 7 K/ps in LAMMPS, 4 melts to a run, 4 runs (401 to 403 atoms): 2,922 to 6,467 s each on 4 vCPUs (AMD EPYC, Intel Xeon).", "a learned potential's quench of 6 small cells in LAMMPS (80 atoms): 420 s on 4 vCPUs (AMD EPYC).", "r²SCAN relaxation, 6 runs (80 to 83 atoms): 14 to 59 s each on 16 vCPUs (AMD EPYC).", "r²SCAN single point, 6 runs (80 to 83 atoms): 6 to 9 s each on 16 vCPUs (AMD EPYC, Intel Xeon).", "HSE06 single point, 6 runs (80 to 83 atoms): 12 to 41 s each on 16 vCPUs (AMD EPYC, Intel Xeon)."]}